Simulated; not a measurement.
{"film": "amorphous In–Ga–Zn oxide (In:Ga:Zn = 1:2:1)", "defect": "one added F", "series": "Added F atoms in amorphous In–Ga–Zn oxide (In:Ga:Zn = 1:2:1), from site to site", "method": "Plane-wave PAW DFT in our DFT code, at the one k-point (¼, ¼, ¼) and at the film's own fixed lattice. r²SCAN found the structures, with the middle of a smooth cutoff at 330 eV in the searches and then at 540 eV. HSE06, DD-PBE0 and HISS are single points at those structures, at 510 eV. DD-PBE0 has 1/ε∞ = 0.287 of exact exchange, by the film's calculated ε∞, and HISS is a double range-separated hybrid. An even number of electrons was relaxed without spin, and then tested for a lower magnetic state in r²SCAN, but not in the hybrids. \"HSE06, relaxed\" is no single point, but has each structure converged again in HSE06. At each charge DFT relaxed starting structures about the site. Where a first round of those gave a form of the wanted sort, with an even number of electrons, a learned potential proposed more. The lowest form of that sort was taken, which needn't be the lowest in the cell. Where hops were searched, it then settled, step by step, into any lower minimum that it reaches with its charge kept, either over less than 0.2 eV or, if that minimum is no hop away, by a way no higher than its lowest hop. The film wasn't annealed about it. Only the ion F⁻ was searched, between the film's atoms or in the place of an O that it pushes out. The first starts lay within about 3.5 Å of the chosen O, and were followed wherever they relaxed to. A hop moves the defect by over 1.5 Å, or changes which anions are bonded to each other. It keeps its charge all the way, and in r²SCAN has a barrier back of at least 0.15 eV. Ways on which the charge leaves for a band weren't aimed at, and don't count. A move of under 2.5 Å counts only if the ion both loses a metal and gains one. Changing places with an O was hardly searched. A hop may only cross the void that it's in, and leaving that can take several times as much, so the lowest doesn't show how mobile it is. A hop's barrier is r²SCAN's highest saddle over the start, with no zero-point energy or correction for images. Where it has several, those within 0.1 eV of that one were tested too, and some lower ones, as where its prefactor is large. Its rate adds the waiting time over any of them that lengthens the wait by a quarter or more in some method. An untested one may still be the slowest. A rate is along that one way, and counts no time in any minimum but the start. A hop's end may fall further. A single hop may be undone, so these aren't the activation energies of diffusion. Climbing-image nudged elastic bands (NEBs) ran towards the likeliest neighbouring minima. A saddle was sought at each hump, and any that converged was relaxed down both sides, until saddles, or NEBs with no hump, joined the two ends, or a few rounds had run. The lowest hops found are given, with each sort of end in turn. Rates are from harmonic transition-state theory with quantum modes and no thermal expansion, times Skodje and Truhlar's tunnelling factor for a parabolic barrier. A prefactor is one saddle's rate divided by exp(−barrier/kT), so it includes the zero-point energy, which the barrier leaves out. Every method's rate has r²SCAN's prefactor, in which any other mode within 15 cm⁻¹ of zero counts as 15. The modes are the whole cell's, at the lower cutoff. Structures and charges are r²SCAN's. A way that was still unjoined after a few rounds of NEBs was dropped, unless those put it under every joined hop, in which case more were run. In, Ga and Zn count as bonded to O, F or N within 2.65, 2.35 and 2.5 Å, and to Cl within 0.35 more. Two anions are bonded within 2.1 Å, or 2.3 with Cl. A metal's count of O leaves out an added O₂. Its bond to O is broken or made if it passes that length by 0.15 Å on both sides.", "film's_making": "The film is modelled by 8 cubic, periodic and stoichiometric cells of 171 atoms, with no surface and no hydrogen of their own. A learned potential cooled each from a melt, at 10 K/ps from 1,900 to 700 K, at no pressure. r²SCAN relaxed the cells to zero pressure, though a cube keeps a shear stress of about 1 GPa, and aged them: it put a vacancy (neutral, and +2) or a proton at each O, or a hydride beside each metal atom, relaxed, undid that and relaxed again, and kept any form that was over 0.04 eV lower with no O–O or metal–metal bond. A wider search can still find lower ones. A sputtered or ALD film isn't made so, and its structure may differ.", "known_errors": "At 14 sites of seven such defects in two compositions, r²SCAN's search was repeated with about twice the starts and paths. Two, of F and Cl in an O's place, found lower starts and hadn't ended. Of the others' 14 lowest barriers, eight stayed within 0.05 eV, and six fell, by 3 to 23%, so a lower hop is often missed. Converged again in cells four times as large, in r²SCAN at the lower cutoff, 13 barriers moved by 0.06 eV (root mean square; 4% of their mean), and one of them by about 20%. Another, which moves 26 atoms, didn't converge there. At the same structures, 94 r²SCAN barriers, none of them O₂'s, differed in VASP by 0.05 eV (root mean square; 4% of their mean), and the oxide ion's by 9%. Against the RPA at the same structures, 131 barriers of F, Cl, N₂ and the oxide ion differed by 8% in r²SCAN, 4% in HSE06, 5% in DD-PBE0 and 14% in HISS (root mean squares, over their mean of 1.3 eV). These defects' prefactors weren't tested, and nor was the harmonic approximation.", "lab_check": "We know of no measured barrier or rate that is surely this defect's, so these values are unchecked.", "cell": {"atoms": "In18 Ga36 Zn18 O99", "side_Å": 12.97, "film's_density_g/cm³": 5.66}, "site": "cell 4, site 139, an O that was chosen at random, apart from its cell's others", "charges": [{"charge": "−1", "start": {"it_is": "a fluoride ion", "its_anions": [{"atom": "F", "its_metals_(and_how_many_O_each_has)": "Zn at 2.05 Å (3 O), Zn at 2.14 Å (4 O), In at 2.38 Å (5 O)", "Bader_charge_e": -0.8}]}, "search": "21 relaxations at neighbouring places, 22 NEBs and 31 saddles, some of which may be the same", "hops": [{"hop": "F moves to another place", "its_move_Å": 1.82, "its_metals": {"kept": "Zn", "lost": "InZn", "gained": "Zn"}, "saddles_on_the_way": 1, "film's_change": {"furthest_move": "F by 1.82 Å", "move_over_0.5_Å": "1 F and 1 Zn", "bonds_broken": "1 Zn–O", "bonds_made": "2 In–O"}, "saddle": {"its_unstable_mode_moves_most": "F", "its_anions": [{"atom": "F", "its_metals_(and_how_many_O_each_has)": "Zn at 1.91 Å (3 O)", "Bader_charge_e": -0.8}], "atoms_within_3.5_Å_of_the_moving_F_xyz": "F 0.00 0.00 0.00; Zn 0.09 0.86 -1.71; Zn -0.03 -2.28 -1.55; O 0.56 -0.81 -2.63; O -2.00 1.99 0.32; O 0.93 -1.53 2.24; Zn 1.65 1.56 1.76; Ga -2.48 0.76 1.55; O 2.45 -1.75 -0.30; O 2.10 1.55 -1.64; O 0.93 2.91 0.67; Zn 3.05 0.01 -0.94; O -1.32 0.52 2.94; O 3.07 0.37 1.13; O -3.07 -0.89 0.83; Ga 2.63 -1.38 1.51; O -1.10 2.32 -2.22; O -0.09 -3.41 0.09", "imaginary_wavenumber_cm⁻¹": 107}, "end": {"it_is": "a fluoride ion", "its_anions": [{"atom": "F", "its_metals_(and_how_many_O_each_has)": "Zn at 1.98 Å (3 O), Zn at 2.05 Å (3 O)", "Bader_charge_e": -0.79}]}, "end_over_the_start_eV": {"r²SCAN": 0.15, "HSE06": 0.15, "DD-PBE0": 0.16, "HISS": 0.19, "HSE06, relaxed": 0.13}, "barrier_eV": {"r²SCAN": 0.35, "HSE06": 0.34, "DD-PBE0": 0.36, "HISS": 0.4, "HSE06, relaxed": 0.34}, "barrier's_range_across_methods": {"eV": 0.06, "percent_of_their_mean": 16}, "zero-point_change_eV": -0.03, "rates": {"100 °C": {"prefactor_THz": 16.0, "log10_of_the_rate_per_second": {"r²SCAN": 8.5, "HSE06": 8.6, "DD-PBE0": 8.3, "HISS": 7.8, "HSE06, relaxed": 8.6}, "range_in_decades": 0.8}, "250 °C": {"prefactor_THz": 14.0, "log10_of_the_rate_per_second": {"r²SCAN": 9.8, "HSE06": 9.9, "DD-PBE0": 9.7, "HISS": 9.3, "HSE06, relaxed": 9.9}, "range_in_decades": 0.5}, "400 °C": {"prefactor_THz": 13.0, "log10_of_the_rate_per_second": {"r²SCAN": 10.5, "HSE06": 10.6, "DD-PBE0": 10.4, "HISS": 10.2, "HSE06, relaxed": 10.6}, "range_in_decades": 0.4}}}, {"hop": "F moves to another place", "its_move_Å": 4.23, "its_metals": {"kept": "none", "lost": "InZn2", "gained": "GaZn2"}, "saddles_on_the_way": 2, "film's_change": {"furthest_move": "F by 4.23 Å", "move_over_0.5_Å": "1 F, 1 Zn, 1 O, 1 In and 2 Ga", "bonds_broken": "1 In–O and 1 Ga–O", "bonds_made": "2 In–O, 1 Ga–O and 1 Zn–O"}, "saddle": {"its_unstable_mode_moves_most": "F", "its_anions": [{"atom": "F", "its_metals_(and_how_many_O_each_has)": "Zn at 1.96 Å (4 O)", "Bader_charge_e": -0.82}], "atoms_within_3.5_Å_of_the_moving_F_xyz": "F 0.00 0.00 0.00; Zn 1.75 0.62 0.62; Ga -0.73 2.15 -0.67; O -2.06 0.90 -1.08; Ga -2.50 -0.33 0.20; Ga 0.05 -1.48 2.07; O 1.17 2.16 -0.65; O -1.69 -0.85 1.76; O 1.47 -0.32 2.32; O 0.78 -2.62 0.73; O 3.01 -0.70 -0.31; O -0.81 3.31 0.77", "imaginary_wavenumber_cm⁻¹": 73}, "end": {"it_is": "a fluoride ion", "its_anions": [{"atom": "F", "its_metals_(and_how_many_O_each_has)": "Ga at 2.02 Å (4 O), Zn at 2.04 Å (4 O), Zn at 2.25 Å (4 O)", "Bader_charge_e": -0.81}]}, "end_over_the_start_eV": {"r²SCAN": 0.47, "HSE06": 0.61, "DD-PBE0": 0.63, "HISS": 0.74, "HSE06, relaxed": 0.61}, "barrier_eV": {"r²SCAN": 0.74, "HSE06": 0.85, "DD-PBE0": 0.89, "HISS": 1.03, "HSE06, relaxed": 0.86}, "barrier's_range_across_methods": {"eV": 0.29, "percent_of_their_mean": 33}, "zero-point_change_eV": -0.05, "rates": {"100 °C": {"prefactor_THz": 9.4, "log10_of_the_rate_per_second": {"r²SCAN": 3.0, "HSE06": 1.5, "DD-PBE0": 0.9, "HISS": -0.9, "HSE06, relaxed": 1.3}, "range_in_decades": 3.9}, "250 °C": {"prefactor_THz": 7.2, "log10_of_the_rate_per_second": {"r²SCAN": 5.8, "HSE06": 4.6, "DD-PBE0": 4.3, "HISS": 2.9, "HSE06, relaxed": 4.5}, "range_in_decades": 2.8}, "400 °C": {"prefactor_THz": 6.4, "log10_of_the_rate_per_second": {"r²SCAN": 7.3, "HSE06": 6.4, "DD-PBE0": 6.1, "HISS": 5.1, "HSE06, relaxed": 6.3}, "range_in_decades": 2.2}}}], "barriers_of_the_other_hops_that_were_found,_in_r²SCAN_at_the_lower_cutoff_eV": [0.92, 1.1, 1.42, 1.92, 2.29]}], "note_on_the_runs": "A run of rough relaxations has up to four, with the time of all and the steps of the longest.", "run_times": ["rough r²SCAN relaxations of a search, in our DFT code, 6 runs (172 atoms): 278 to 1,077 s each on 4 vCPUs (AMD EPYC, Intel Xeon).", "rough r²SCAN bands, with their saddles and descents, in our DFT code, 22 runs (172 atoms): 467 to 8,016 s each on 4 vCPUs (AMD EPYC, Intel Xeon).", "r²SCAN saddle search and single point, in our DFT code, 2 runs (172 atoms): 383 to 850 s each on 8 vCPUs (Intel Xeon).", "single points in HSE06, DD-PBE0, HISS, with the search for lower states, in our DFT code, 4 runs (172 atoms): 44 to 69 s each on one H100.", "HSE06 saddle search and single point, in our DFT code, 2 runs (172 atoms): 31 to 37 s each on one H100.", "r²SCAN relaxation and single point, in our DFT code, 2 runs (172 atoms): 412 to 425 s each on 8 vCPUs (Intel Xeon).", "HSE06 relaxation and single point, in our DFT code, 2 runs (172 atoms): 27 to 28 s each on one H100.", "the whole cell's rough r²SCAN force constants, by finite differences, in our DFT code, 3 runs (172 atoms): 216 to 241 s each on one H100."]}